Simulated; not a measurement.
{"material": "P-4m2 Ga₂AsP(001) [zincblende (100)] on F-43m BeSe(100)", "family": "junctions of semiconductors and insulators", "design": {"substrate": "BeSe", "film": "Ga2AsP", "fit": 1}, "method": "One abrupt interface between two stoichiometric slabs in vacuum, at 0 K, with the film strained to the substrate. Indices are on the axes of each space group's standard setting. Each crystal was relaxed beforehand in r²SCAN+rVV10 in VASP. The learned potential PET-MAD ranked its faces and endings, and with D3 chose the arrangement, and but for magnetic metals and some other magnets set the film's thinning and inner displacements and each slab's far face, which DFT holds as they are. r²SCAN+rVV10 in our DFT code (PAW, 480 eV, dipole correction) relaxed up to 6 Å on each side of the interface, and the same atoms of each slab alone, for up to three pairs of endings. The values are those of the pair with the highest work of separation less the cost of its two cuts, which is the potential's less what the bare slabs gain in DFT. Band edges are those of the unstrained bulk crystals in HSE06, plus any spin–orbit shift from r²SCAN in VASP, lined up by the atoms' potentials in each slab's middle, and followed to the interface along any field there.", "check_against_measurements": {"summary": "The valence offsets were compared with published measurements on 103 pairs, whatever face was measured, and the conduction offsets on 40, many of them derived from measured gaps. They were 0.91 and 0.93 eV off (root mean square). Half of the valence offsets were within 0.38 eV, but 19 missed by over 1 eV, and the worst by 3.9 eV. Sorted afterwards, those with a face that is said to be made neutral by a partly filled plane, or with a warning of a field, did no better than predicting no change, and those with a gap of over 6 eV were about 1.2 eV off. The work and the dipole are unchecked. About a fifth of the library was added after this comparison: most of its magnets, ordered alloys and semimetals, every crystal of over 24 atoms, and those with Pr, Nd or a noble gas.", "properties": {"valence offset": {"bar": "missed, with a mean error in a change of 0.92 eV, against a bar of 0.35 and 1.76 for predicting no change", "least_change_taken_as_resolved": "0.95 eV"}, "conduction offset": {"bar": "missed, with a mean error in a change of 0.70 eV, against a bar of 0.35 and 1.42 for predicting no change", "least_change_taken_as_resolved": "0.95 eV"}}}, "warnings": ["Under this face, Ga₂AsP's ordered cell has planes with unlike shares of As and P, where a random alloy's are alike. So its bare levels and the values belong to this ordering and ending, and needn't be the alloy's.", "Ga₂AsP is a small ordered cell, which stands for a crystal whose mixed atoms are usually disordered. Its gap and band edges may differ from a random one's by a few tenths of an eV.", "Nothing tests how far the two crystals would react in time, or whether this interface could be grown. Other faces, endings or oxygen contents can give very different values."], "caution": "Some of these results are doubtful; see the notes after them.", "substrate": {"formula": "BeSe", "space_group": "F-43m", "lattice_lengths_A": [5.156, 5.156, 5.156], "face": "(100)", "cells_in_the_ending": 2, "outer_planes_before_relaxing": "Be, Se₂ at 1.3 Å, Be₂ at 2.6 Å", "on_the_relaxed_bare_face": "each element's outermost atom lies at a depth of 0.0 Å for Be and 0.1 Å for Se", "hse06_gap_eV": 3.34, "r2scan_rvv10_gap_without_spin_orbit_coupling_eV": 3.06, "spin_orbit_coupling_included": true, "bare_ionisation_energy_eV": 6.09, "bare_electron_affinity_eV": 2.75}, "film": {"formula": "Ga2AsP", "space_group": "P-4m2", "lattice_lengths_A": [3.912, 3.912, 5.561], "face": "(001)", "cells_in_the_ending": 2, "outer_planes_before_relaxing": "Ga, P₂ at 1.3 Å, Ga₂ at 2.7 Å", "on_the_relaxed_bare_face": "each element's outermost atom lies at a depth of 0.0 Å for Ga, 0.1 Å for P and 2.9 Å for As", "note": "The lattice lengths are the unstrained crystal's, and the bare levels the strained film's.", "hse06_gap_eV": 1.76, "r2scan_rvv10_gap_without_spin_orbit_coupling_eV": 1.45, "spin_orbit_coupling_included": true, "bare_ionisation_energy_eV": 5.29, "bare_electron_affinity_eV": 3.53}, "fit": "8 cells of Ga₂AsP(001) on 10 of BeSe(100), with [110] along [02-1], in 132.9 Å² and 268 atoms; the film is strained by +4.2% and +4.2% in the plane and −3.7% along its normal", "values": {"valence_offset_eV": 0.34, "conduction_offset_eV": -1.24, "work_of_separation_J_per_m2": 0.7, "shortest_distance_across_A": 2.1, "interface_dipole_eV": -0.46, "alignment": "straddling (type I), with the lower conduction edge in Ga₂AsP and the higher valence edge in Ga₂AsP"}, "standard_errors": {"work_of_separation_J_per_m2": 0.01, "valence_offset_eV": 0.05, "conduction_offset_eV": 0.05, "interface_dipole_eV": 0.04, "shortest_distance_across_A": 0.03}, "definitions": {"valence_offset_eV": "The film's valence edge less the substrate's.", "conduction_offset_eV": "The film's conduction edge less the substrate's.", "work_of_separation_J_per_m2": "The energy to part the interface into two relaxed slabs, with the film still strained.", "shortest_distance_across_A": "The shortest distance between an atom of the substrate and one of the film.", "interface_dipole_eV": "How far joining raises the film's levels against the substrate's, from where a common vacuum level puts them.", "standard_errors": "Rough allowances for tied endings, a field in a slab, charge in r²SCAN's bands or a semimetal's gap on the k-mesh. They aren't statistical, and leave out the method's own error."}, "search": ["the learned potential PET-MAD, with D3's dispersion, relaxed 64 placings of 4 pairs of endings, and has a work of separation of 0.69 J/m² for this one", "BeSe(100) is made neutral by a partly filled outer plane, and ends, before relaxing and in 2 cells of its face, in Be, Se₂ at 1.3 Å, Be₂ at 2.6 Å", "Ga₂AsP(001) is made neutral by a partly filled outer plane, and ends, before relaxing and in 2 cells of its face, in Ga, P₂ at 1.3 Å, Ga₂ at 2.7 Å", "Ga₂AsP's indices are on its ordered cell's axes, and its (001) is the (100) face of its parent zincblende"], "other_endings": ["in the same DFT with Ga₂AsP ending in Ga, As₂ at 1.4 Å, Ga₂ at 2.9 Å, which ranks 0.01 J/m² behind: valence offset +0.44 eV, conduction offset −1.14 eV, dipole −0.55 eV and work of separation 0.68 J/m², with a bare ionisation energy of 5.10 eV for Ga₂AsP and As–Be nearest across (its joined cell's furthest atom, of Be, moved 1.89 Å; less sure, for a rearranged joined cell and the start of a reaction or of mixing)", "in the same DFT with BeSe ending in Se, Be₂ at 1.3 Å, Se₂ at 2.6 Å, which ranks 0.64 J/m² behind: valence offset +2.52 eV, conduction offset +0.94 eV, dipole +0.17 eV and work of separation 0.16 J/m², with a bare ionisation energy of 7.63 eV for BeSe and Ga–Se nearest across (its joined cell's furthest atom, of Ga, moved 1.09 Å)", "another pair of endings ties with the first, in this ranking or in the potential's alone, so its values could have come first"], "bonding": "shortest distance across 2.10 Å (P–Be, the film's atom first); contacts within 1.17 times their covalent radii and 0.7 Å of both atoms' shortest: P–Be 4.5 per nm² at 2.10–2.37 Å, Ga–Se 3.0 per nm² at 2.38–2.53 Å", "structure": {"cell_A": [[-3.645, 10.936, 0.0], [-10.936, -3.645, 0.0], [0.0, 0.0, 51.2]], "symbols": "Be Se Se Be Be Se Se Be Be Se Se Be Be Se Se Be Be Se Se Be Be Se Se Be Be Se Se Be Be Se Se Be Be Se Se Be Be Se Se Be Be Se Se Be Be Se Se Be Be Se Se Be Be Se Se Be Be Se Se Be Be Se Se Be Be Se Se Be Be Se Se Be Be Se Se Be Be Se Se Be Be Se Se Be Be Se Se Be Be Se Se Be Be Se Se Be Be Se Se Be Be Se Se Be Be Se Se Be Be Se Se Be Be Se Se Be Be Se Se Be Be Se Se Be Be Se Se Be Be Se Se Be Be Se Se Be Be Se Se Be Ga As As Ga Ga P P Ga Ga As As Ga Ga P P Ga Ga As As Ga Ga P P Ga Ga As As Ga Ga P P Ga Ga As As Ga Ga P P Ga Ga As As Ga Ga P P Ga Ga As As Ga Ga P P Ga Ga As As Ga Ga P P Ga Ga As As Ga Ga P P Ga Ga As As Ga Ga P P Ga Ga As As Ga Ga P P Ga Ga As As Ga Ga P P Ga Ga As As Ga Ga P P Ga Ga As As Ga Ga P P Ga Ga As As Ga Ga P P Ga Ga As As Ga Ga P P Ga", "substrate_atoms": 140, "positions_from_the_learned_potential_A": [[-9.1, 5.47, 6.84], [-9.11, 3.48, 6.92], [-5.47, 3.81, 6.92], [-10.94, 3.65, 8.25], [-7.29, 3.64, 8.26], [-7.3, 5.47, 9.56], [-7.28, 1.82, 9.56], [-9.11, 5.47, 10.85], [-9.11, 1.82, 10.84], [-9.11, 3.65, 12.12], [-5.47, 3.65, 12.12], [-10.94, 3.65, 13.41], [-7.29, 3.65, 13.41], [-7.29, 5.47, 14.7], [-7.29, 1.82, 14.7], [-9.11, 5.47, 15.99], [-9.11, 1.82, 15.99], [-9.11, 3.65, 17.28], [-5.47, 3.65, 17.28], [-10.94, 3.67, 18.56], [-7.3, 3.65, 18.55], [-7.25, 5.43, 19.86], [-7.36, 1.86, 19.86], [-9.05, 5.55, 21.16], [-9.17, 1.96, 21.19], [-9.1, 3.77, 22.64], [-5.47, 3.48, 22.57], [-7.23, 3.5, 23.9], [-9.1, -1.82, 6.84], [-12.76, 7.12, 6.92], [-9.11, 7.46, 6.92], [-14.58, 7.29, 8.25], [-10.94, 7.29, 8.26], [-7.3, -1.82, 9.56], [-10.93, 5.47, 9.56], [-9.11, -1.82, 10.85], [-12.76, 5.47, 10.84], [-12.76, 7.29, 12.12], [-9.11, 7.29, 12.12], [-10.94, -3.65, 13.41], [-10.94, 7.29, 13.41], [-7.29, -1.82, 14.7], [-10.94, 5.47, 14.7], [-9.11, -1.82, 15.99], [-12.76, 5.47, 15.99], [-12.76, 7.29, 17.28], [-9.11, 7.29, 17.28], [-0.0, 0.0, 18.54], [-10.93, 7.28, 18.54], [-7.3, -1.83, 19.76], [-10.88, 5.48, 19.84], [-9.06, -1.94, 21.06], [-12.71, 5.61, 21.09], [-12.67, 7.34, 22.47], [-8.83, 7.39, 22.31], [-10.67, 7.29, 23.27], [-12.75, 1.82, 6.84], [-1.82, 3.48, 6.92], [-9.11, 0.17, 6.92], [-3.64, 3.65, 8.25], [-10.94, -0.0, 8.26], [-10.94, 1.82, 9.56], [-10.93, -1.83, 9.56], [-12.76, 1.82, 10.85], [-1.82, 1.82, 10.84], [-1.82, 3.65, 12.12], [-9.11, 0.0, 12.12], [-3.65, 3.65, 13.41], [-10.94, 0.0, 13.41], [-10.94, 1.82, 14.7], [-10.94, -1.82, 14.7], [-1.82, 5.47, 15.99], [-1.82, 1.82, 15.99], [-1.82, 3.65, 17.28], [-9.11, -0.0, 17.28], [-3.64, 3.63, 18.58], [-10.94, -0.01, 18.59], [-10.95, 1.87, 19.89], [-10.95, -1.86, 19.84], [-12.72, 1.72, 21.21], [-1.89, 1.77, 21.14], [-1.85, 3.53, 22.45], [-9.16, -0.01, 22.28], [-10.95, -0.85, 23.21], [-5.46, 9.12, 6.84], [-5.47, 7.12, 6.92], [-12.76, 3.81, 6.92], [-7.29, 7.29, 8.25], [-3.64, 7.29, 8.26], [-3.65, 9.11, 9.56], [-3.64, 5.47, 9.56], [-5.47, 9.11, 10.85], [-5.47, 5.47, 10.84], [-5.47, 7.29, 12.12], [-12.76, 3.65, 12.12], [-7.29, 7.29, 13.41], [-3.65, 7.29, 13.41], [-3.65, 9.11, 14.7], [-3.65, 5.47, 14.7], [-5.47, 9.11, 15.99], [-5.47, 5.47, 15.99], [-5.47, 7.29, 17.28], [-12.76, 3.65, 17.28], [-7.28, 7.27, 18.56], [-3.65, 7.28, 18.59], [-3.65, 9.15, 19.85], [-3.62, 5.43, 19.91], [-5.52, 9.24, 21.1], [-5.45, 5.24, 21.2], [-5.42, 7.23, 22.31], [-12.78, 3.87, 22.45], [-3.71, 8.11, 23.34], [-5.46, 1.82, 6.84], [-5.47, -0.17, 6.92], [-1.82, 0.17, 6.92], [-7.29, 0.0, 8.25], [-3.64, -0.0, 8.26], [-3.65, 1.82, 9.56], [-7.28, 9.11, 9.56], [-5.47, 1.82, 10.85], [-5.47, -1.82, 10.84], [-5.47, -0.0, 12.12], [-1.82, 0.0, 12.12], [-7.29, -0.0, 13.41], [-3.65, 0.0, 13.41], [-3.65, 1.82, 14.7], [-7.29, 9.11, 14.7], [-5.47, 1.82, 15.99], [-5.47, -1.82, 15.99], [-5.47, 0.0, 17.28], [-1.82, 0.0, 17.28], [-7.31, 0.03, 18.56], [-3.64, 0.02, 18.54], [-3.69, 1.81, 19.84], [-7.28, 9.13, 19.78], [-5.52, 1.81, 21.14], [-5.47, -1.8, 21.02], [-5.74, -0.04, 22.29], [-1.89, -0.04, 22.54], [-3.92, -0.26, 23.24], [-7.31, 3.28, 44.36], [-7.53, -1.16, 44.28], [-5.25, 2.26, 44.28], [-4.57, 4.19, 42.8], [-6.39, 0.54, 42.8], [-4.57, -0.37, 41.47], [-2.75, 3.28, 41.48], [-3.66, 1.45, 40.19], [-7.3, 3.28, 40.19], [-7.3, -1.28, 38.8], [-5.48, 2.36, 38.8], [-4.57, 4.19, 37.42], [-6.39, 0.54, 37.42], [-4.57, -0.37, 36.13], [-2.75, 3.28, 36.13], [-3.66, 1.45, 34.84], [-7.3, 3.28, 34.84], [-7.3, -1.28, 33.45], [-5.48, 2.36, 33.45], [-4.57, 4.19, 32.07], [-6.39, 0.54, 32.07], [-4.57, -0.37, 30.77], [-2.75, 3.28, 30.77], [-3.61, 1.43, 29.49], [-7.32, 3.29, 29.51], [-7.34, -1.36, 27.95], [-5.49, 2.31, 28.18], [-4.67, 4.2, 26.86], [-6.35, 0.54, 26.7], [-4.37, -0.41, 25.36], [-2.76, 3.69, 25.53], [-3.57, 1.67, 25.34], [-9.13, 8.75, 44.36], [-9.36, 4.31, 44.28], [-7.07, 7.72, 44.28], [-6.39, 9.66, 42.8], [-8.21, 6.01, 42.8], [-6.39, 5.1, 41.47], [-4.57, 8.75, 41.48], [-5.48, 6.92, 40.19], [-9.13, 8.74, 40.19], [-9.13, 4.19, 38.8], [-7.3, 7.83, 38.8], [-6.39, 9.66, 37.42], [-8.22, 6.01, 37.42], [-6.39, 5.1, 36.13], [-4.57, 8.74, 36.13], [-5.48, 6.92, 34.84], [-9.13, 8.74, 34.84], [-9.13, 4.19, 33.45], [-7.3, 7.83, 33.45], [-6.39, 9.66, 32.07], [-8.22, 6.01, 32.07], [-6.39, 5.1, 30.77], [-4.57, 8.74, 30.77], [-5.53, 6.94, 29.48], [-9.14, 8.75, 29.42], [-9.12, 4.28, 28.17], [-7.33, 7.85, 27.99], [-6.2, 9.67, 26.68], [-8.41, 6.04, 26.61], [-6.62, 4.96, 25.46], [-4.33, 8.56, 25.36], [-5.63, 6.81, 24.65], [-1.84, 5.1, 44.36], [-2.07, 0.66, 44.28], [-10.72, 0.43, 44.28], [-10.04, 2.37, 42.8], [-0.92, 2.37, 42.8], [-10.04, -2.19, 41.47], [-8.21, 1.46, 41.48], [-9.13, -0.37, 40.19], [-1.84, 5.1, 40.19], [-1.84, 0.54, 38.8], [-10.95, 0.54, 38.8], [-10.04, 2.36, 37.42], [-0.92, 2.36, 37.42], [-10.04, -2.19, 36.13], [-8.22, 1.45, 36.13], [-9.13, -0.37, 34.84], [-1.84, 5.1, 34.84], [-1.84, 0.54, 33.45], [-10.95, 0.54, 33.45], [-10.04, 2.36, 32.07], [-0.92, 2.36, 32.07], [-10.04, -2.19, 30.77], [-8.22, 1.45, 30.77], [-9.07, -0.41, 29.48], [-1.83, 5.1, 29.52], [-1.74, 0.61, 28.07], [-10.86, 0.61, 28.23], [-9.93, 2.43, 26.85], [-0.95, 2.63, 26.76], [-10.26, -1.78, 25.17], [-7.92, 1.85, 25.45], [-8.94, 0.02, 24.66], [-3.66, 10.57, 44.36], [-3.89, 6.13, 44.28], [-12.54, 5.9, 44.28], [-11.86, 7.84, 42.8], [-2.74, 7.83, 42.8], [-11.86, 3.28, 41.47], [-10.04, 6.92, 41.48], [-10.95, 5.1, 40.19], [-3.66, 10.57, 40.19], [-3.66, 6.01, 38.8], [-12.77, 6.01, 38.8], [-11.86, 7.83, 37.42], [-2.75, 7.83, 37.42], [-11.86, 3.28, 36.13], [-10.04, 6.92, 36.13], [-10.95, 5.1, 34.84], [-3.66, 10.57, 34.84], [-3.66, 6.01, 33.45], [-12.77, 6.01, 33.45], [-11.86, 7.83, 32.07], [-2.75, 7.83, 32.07], [-11.86, 3.28, 30.77], [-10.04, 6.92, 30.77], [-10.99, 5.13, 29.49], [-3.66, 10.56, 29.49], [-3.69, 6.0, 28.19], [-12.84, 5.99, 28.07], [-12.06, 7.74, 26.52], [-2.57, 7.63, 26.75], [-11.84, 2.74, 25.58], [-10.43, 6.55, 25.23], [-11.04, 4.36, 24.2]], "relaxed_positions_A": [[-9.1, 5.47, 6.84], [-9.11, 3.48, 6.92], [-5.47, 3.81, 6.92], [-10.94, 3.65, 8.25], [-7.29, 3.64, 8.26], [-7.3, 5.47, 9.56], [-7.28, 1.82, 9.56], [-9.11, 5.47, 10.85], [-9.11, 1.82, 10.84], [-9.11, 3.65, 12.12], [-5.47, 3.65, 12.12], [-10.94, 3.65, 13.41], [-7.29, 3.65, 13.41], [-7.29, 5.47, 14.7], [-7.29, 1.82, 14.7], [-9.11, 5.47, 15.99], [-9.11, 1.82, 15.99], [-9.11, 3.65, 17.28], [-5.47, 3.65, 17.28], [-10.93, 3.67, 18.56], [-7.3, 3.64, 18.56], [-7.24, 5.43, 19.87], [-7.36, 1.86, 19.87], [-9.04, 5.56, 21.16], [-9.17, 1.95, 21.19], [-9.1, 3.78, 22.65], [-5.45, 3.47, 22.59], [-7.23, 3.5, 23.9], [-9.1, -1.82, 6.84], [-12.76, 7.12, 6.92], [-9.11, 7.46, 6.92], [-14.58, 7.29, 8.25], [-10.94, 7.29, 8.26], [-7.3, -1.82, 9.56], [-10.93, 5.47, 9.56], [-9.11, -1.82, 10.85], [-12.76, 5.47, 10.84], [-12.76, 7.29, 12.12], [-9.11, 7.29, 12.12], [-10.94, -3.65, 13.41], [-10.94, 7.29, 13.41], [-7.29, -1.82, 14.7], [-10.94, 5.47, 14.7], [-9.11, -1.82, 15.99], [-12.76, 5.47, 15.99], [-12.76, 7.29, 17.28], [-9.11, 7.29, 17.28], [-0.0, 0.0, 18.54], [-10.93, 7.28, 18.54], [-7.3, -1.83, 19.77], [-10.88, 5.48, 19.85], [-9.07, -1.95, 21.06], [-12.7, 5.61, 21.09], [-12.68, 7.33, 22.48], [-8.83, 7.4, 22.32], [-10.67, 7.29, 23.28], [-12.75, 1.82, 6.84], [-1.82, 3.48, 6.92], [-9.11, 0.17, 6.92], [-3.64, 3.65, 8.25], [-10.94, -0.0, 8.26], [-10.94, 1.82, 9.56], [-10.93, -1.83, 9.56], [-12.76, 1.82, 10.85], [-1.82, 1.82, 10.84], [-1.82, 3.65, 12.12], [-9.11, 0.0, 12.12], [-3.65, 3.65, 13.41], [-10.94, 0.0, 13.41], [-10.94, 1.82, 14.7], [-10.94, -1.82, 14.7], [-1.82, 5.47, 15.99], [-1.82, 1.82, 15.99], [-1.82, 3.65, 17.28], [-9.11, 0.0, 17.28], [-3.64, 3.63, 18.57], [-10.94, -0.01, 18.59], [-10.95, 1.87, 19.89], [-10.96, -1.87, 19.85], [-12.72, 1.72, 21.2], [-1.9, 1.77, 21.14], [-1.85, 3.54, 22.45], [-9.18, -0.02, 22.3], [-10.97, -0.86, 23.23], [-5.46, 9.12, 6.84], [-5.47, 7.12, 6.92], [-12.76, 3.81, 6.92], [-7.29, 7.29, 8.25], [-3.64, 7.29, 8.26], [-3.65, 9.11, 9.56], [-3.64, 5.47, 9.56], [-5.47, 9.11, 10.85], [-5.47, 5.47, 10.84], [-5.47, 7.29, 12.12], [-12.76, 3.65, 12.12], [-7.29, 7.29, 13.41], [-3.65, 7.29, 13.41], [-3.65, 9.11, 14.7], [-3.65, 5.47, 14.7], [-5.47, 9.11, 15.99], [-5.47, 5.47, 15.99], [-5.47, 7.29, 17.28], [-12.76, 3.65, 17.28], [-7.28, 7.27, 18.57], [-3.65, 7.28, 18.59], [-3.65, 9.15, 19.86], [-3.62, 5.43, 19.92], [-5.52, 9.26, 21.09], [-5.44, 5.24, 21.21], [-5.41, 7.24, 22.32], [-12.78, 3.87, 22.46], [-3.7, 8.13, 23.35], [-5.46, 1.82, 6.84], [-5.47, -0.17, 6.92], [-1.82, 0.17, 6.92], [-7.29, 0.0, 8.25], [-3.64, -0.0, 8.26], [-3.65, 1.82, 9.56], [-7.28, 9.11, 9.56], [-5.47, 1.82, 10.85], [-5.47, -1.82, 10.84], [-5.47, 0.0, 12.12], [-1.82, 0.0, 12.12], [-7.29, 0.0, 13.41], [-3.65, 0.0, 13.41], [-3.65, 1.82, 14.7], [-7.29, 9.11, 14.7], [-5.47, 1.82, 15.99], [-5.47, -1.82, 15.99], [-5.47, 0.0, 17.28], [-1.82, 0.0, 17.28], [-7.31, 0.03, 18.56], [-3.65, 0.02, 18.54], [-3.69, 1.81, 19.84], [-7.28, 9.13, 19.78], [-5.53, 1.8, 21.15], [-5.48, -1.8, 21.03], [-5.75, -0.04, 22.31], [-1.9, -0.03, 22.56], [-3.93, -0.29, 23.25], [-7.31, 3.28, 44.37], [-7.53, -1.16, 44.29], [-5.25, 2.26, 44.29], [-4.57, 4.2, 42.82], [-6.39, 0.55, 42.82], [-4.57, -0.37, 41.49], [-2.75, 3.28, 41.49], [-3.66, 1.46, 40.2], [-7.3, 3.28, 40.2], [-7.3, -1.28, 38.82], [-5.48, 2.37, 38.82], [-4.57, 4.19, 37.43], [-6.39, 0.55, 37.43], [-4.57, -0.37, 36.14], [-2.75, 3.28, 36.14], [-3.66, 1.46, 34.85], [-7.3, 3.28, 34.85], [-7.3, -1.28, 33.46], [-5.48, 2.37, 33.46], [-4.57, 4.19, 32.08], [-6.39, 0.55, 32.08], [-4.57, -0.37, 30.79], [-2.75, 3.28, 30.79], [-3.61, 1.43, 29.5], [-7.32, 3.29, 29.52], [-7.34, -1.36, 27.96], [-5.49, 2.32, 28.19], [-4.67, 4.2, 26.85], [-6.35, 0.54, 26.71], [-4.39, -0.41, 25.38], [-2.75, 3.68, 25.53], [-3.59, 1.69, 25.21], [-9.13, 8.75, 44.37], [-9.36, 4.31, 44.29], [-7.07, 7.73, 44.29], [-6.39, 9.66, 42.82], [-8.21, 6.02, 42.82], [-6.39, 5.1, 41.49], [-4.57, 8.75, 41.49], [-5.48, 6.93, 40.2], [-9.13, 8.75, 40.2], [-9.13, 4.19, 38.82], [-7.3, 7.84, 38.82], [-6.39, 9.66, 37.43], [-8.22, 6.01, 37.43], [-6.39, 5.1, 36.14], [-4.57, 8.75, 36.14], [-5.48, 6.93, 34.85], [-9.13, 8.75, 34.85], [-9.13, 4.19, 33.46], [-7.3, 7.84, 33.46], [-6.39, 9.66, 32.08], [-8.22, 6.01, 32.08], [-6.39, 5.1, 30.79], [-4.57, 8.75, 30.79], [-5.53, 6.94, 29.49], [-9.13, 8.75, 29.43], [-9.12, 4.28, 28.18], [-7.32, 7.85, 27.99], [-6.21, 9.67, 26.69], [-8.42, 6.04, 26.6], [-6.61, 4.95, 25.46], [-4.33, 8.57, 25.37], [-5.66, 6.83, 24.64], [-1.84, 5.1, 44.37], [-2.07, 0.66, 44.29], [-10.72, 0.44, 44.29], [-10.04, 2.37, 42.82], [-0.92, 2.37, 42.82], [-10.04, -2.19, 41.49], [-8.21, 1.46, 41.49], [-9.13, -0.37, 40.2], [-1.84, 5.1, 40.2], [-1.84, 0.55, 38.82], [-10.95, 0.55, 38.82], [-10.04, 2.37, 37.43], [-0.92, 2.37, 37.43], [-10.04, -2.19, 36.14], [-8.22, 1.46, 36.14], [-9.13, -0.37, 34.85], [-1.84, 5.1, 34.85], [-1.84, 0.55, 33.46], [-10.95, 0.55, 33.46], [-10.04, 2.37, 32.08], [-0.92, 2.37, 32.08], [-10.04, -2.19, 30.79], [-8.22, 1.46, 30.79], [-9.08, -0.41, 29.5], [-1.83, 5.1, 29.53], [-1.74, 0.6, 28.08], [-10.86, 0.61, 28.23], [-9.92, 2.42, 26.85], [-0.95, 2.62, 26.77], [-10.26, -1.79, 25.18], [-7.92, 1.85, 25.45], [-8.91, 0.0, 24.66], [-3.66, 10.57, 44.37], [-3.89, 6.13, 44.29], [-12.54, 5.9, 44.29], [-11.86, 7.84, 42.82], [-2.75, 7.84, 42.82], [-11.86, 3.28, 41.49], [-10.04, 6.93, 41.49], [-10.95, 5.1, 40.2], [-3.66, 10.57, 40.2], [-3.66, 6.01, 38.82], [-12.77, 6.01, 38.82], [-11.86, 7.84, 37.43], [-2.75, 7.84, 37.43], [-11.86, 3.28, 36.14], [-10.04, 6.93, 36.14], [-10.95, 5.1, 34.85], [-3.66, 10.57, 34.85], [-3.66, 6.01, 33.46], [-12.77, 6.01, 33.46], [-11.86, 7.84, 32.08], [-2.75, 7.84, 32.08], [-11.86, 3.28, 30.79], [-10.04, 6.93, 30.79], [-10.99, 5.14, 29.5], [-3.65, 10.56, 29.51], [-3.69, 6.0, 28.19], [-12.84, 5.99, 28.08], [-12.06, 7.73, 26.52], [-2.57, 7.63, 26.74], [-11.83, 2.74, 25.58], [-10.44, 6.54, 25.23], [-11.02, 4.35, 24.19]], "largest_force_eV_per_A": 0.053}, "notes_on_the_results": {"known_limit": "Our DFT code often warns that a k-mesh, which is shifted off Γ, lacks the crystal's symmetry. For 107 bulk crystals with that warning, the HSE06 gaps were within 0.1 eV of VASP's. Its effect on the slabs is untested. ", "warnings": ["BeSe's bare levels, and so the dipole, are those of its partly filled plane, and may be far from a real surface's. So may the line-up, where the crystals hardly bond.", "Ga₂AsP's bare levels, and so the dipole, are those of its partly filled plane, and may be far from a real surface's. So may the line-up, where the crystals hardly bond."]}, "run_times": ["structure search with the learned potential PET-MAD and D3 (268 atoms): 708 s on 16 vCPUs (AMD EPYC).", "r²SCAN+rVV10 potentials and edges of a bulk crystal in our DFT code, 2 runs (2 to 4 atoms): 5 to 7 s each on 16 vCPUs (Intel Xeon).", "HSE06 band edges of a bulk crystal in our DFT code, 2 runs (2 to 4 atoms): 6 to 9 s each on 16 vCPUs (AMD EPYC).", "r²SCAN+rVV10 relaxation of a slab in our DFT code, 7 runs (128 to 268 atoms): 83 to 2,834 s each on 16 vCPUs (AMD EPYC).", "r²SCAN+rVV10 single point of a slab in our DFT code, 7 runs (128 to 268 atoms): 41 to 685 s each on 16 vCPUs (AMD EPYC, Intel Xeon)."]}